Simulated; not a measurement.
{"material": "amorphous As₂₁Se₇₉", "family": "chalcogenide glasses", "design": {"Ge": 0, "As": 21, "Sb": 0, "Si": 0, "Ga": 0, "chalcogens": {"Se": 100}}, "nominal_atomic_percent": {"As": 21, "Se": 79.0}, "method": "One small cell of this glass, which a learned potential quenched from the melt. r²SCAN-D3 in the DFT code relaxed the atoms without spin, in a cell whose volume the potential had set, and HSE06 was run on the result. A gap lies between a cell's highest filled and lowest empty levels at Γ. The gap without tail states leaves about four orbitals per hundred atoms out of each band. The formation energy is from the elements' crystals, with no correction. The quench is many orders of magnitude faster than any real melt's, and the glass has no hydrogen or pores, so a deposited film may be denser or lighter. This composition may crystallise or unmix when it is really melted. In tests r²SCAN-D3 lowered the potential's resting cells by 20 to 75 meV/atom, so the potential's structures are approximate.", "check_against_measurements": "None of these values has been checked against measurements.", "atoms_in_the_cell": {"As": 16, "Se": 62}, "shows_crystalline_order": false, "formation_energy_ev_per_atom": 0.026, "r2scan_gap_ev": 1.362, "r2scan_gap_without_tail_states_ev": 1.727, "hse06_gap_ev": 1.926, "hse06_gap_without_tail_states_ev": 2.308, "relaxation": {"converged": true, "steps": 70, "energy_change_ev": -4.767, "largest_force_left_ev_per_angstrom": 0.051}, "structure_from_the_learned_potential": {"cubic_cell_side_angstrom": 13.44, "positions_angstrom": {"As": [[11.503, 13.091, 6.163], [2.377, 10.674, 0.645], [6.57, 13.362, 13.152], [9.337, 10.477, 12.897], [8.442, 1.166, 6.152], [1.624, 3.711, 8.041], [13.154, 12.826, 9.384], [7.202, 3.06, 10.263], [0.377, 12.591, 3.256], [13.259, 5.55, 1.141], [2.355, 9.88, 5.518], [13.245, 1.183, 0.165], [9.467, 8.115, 4.207], [5.636, 2.703, 4.699], [0.976, 3.937, 11.544], [2.484, 7.397, 2.985]], "Se": [[5.398, 2.04, 12.681], [4.187, 6.584, 4.533], [1.301, 12.732, 11.281], [11.001, 11.884, 10.029], [0.02, 7.823, 0.316], [8.903, 4.709, 4.691], [5.409, 3.818, 8.825], [5.582, 8.105, 1.438], [7.04, 4.604, 7.34], [5.392, 8.359, 11.145], [4.943, 13.429, 10.106], [7.164, 9.323, 9.908], [8.757, 8.725, 6.452], [13.101, 5.064, 8.538], [2.191, 2.051, 4.911], [7.083, 0.488, 9.382], [11.89, 11.58, 4.319], [1.545, 2.231, 9.948], [5.462, 9.679, 13.101], [0.998, 5.519, 3.245], [6.337, 11.723, 7.311], [8.502, 0.682, 0.965], [4.121, 1.373, 6.057], [1.842, 10.494, 11.68], [10.595, 1.675, 5.165], [13.407, 7.214, 11.48], [10.279, 10.457, 1.674], [10.791, 8.3, 7.623], [11.569, 10.799, 12.015], [8.843, 3.827, 8.633], [7.04, 5.3, 11.567], [5.271, 12.712, 1.638], [6.072, 10.186, 5.501], [3.757, 6.693, 1.046], [12.407, 5.325, 6.312], [11.013, 6.096, 1.918], [4.219, 2.75, 2.748], [3.064, 5.157, 11.247], [0.104, 11.092, 1.387], [2.265, 7.347, 10.938], [6.007, 3.324, 1.148], [0.552, 2.088, 6.609], [10.51, 4.098, 3.036], [1.656, 2.749, 0.11], [1.669, 11.889, 6.647], [9.211, 12.359, 6.507], [12.367, 7.663, 6.007], [4.476, 11.486, 8.76], [3.41, 8.792, 7.419], [8.141, 4.594, 13.411], [9.219, 8.077, 12.744], [0.356, 10.804, 8.262], [8.392, 9.926, 2.973], [2.984, 6.628, 6.534], [3.138, 12.959, 0.629], [9.902, 0.916, 12.526], [12.734, 1.208, 2.523], [9.069, 8.021, 10.4], [7.71, 6.515, 3.757], [11.398, 2.657, 13.058], [4.176, 11.008, 4.386], [7.162, 0.907, 4.105]]}}, "structure_relaxed_by_dft": {"cubic_cell_side_angstrom": 13.44, "positions_angstrom": {"As": [[11.488, 13.353, 6.439], [2.46, 10.561, 0.864], [6.338, 0.081, 13.306], [9.527, 10.6, 13.124], [8.565, 1.557, 6.223], [1.58, 3.541, 8.194], [13.275, 12.816, 9.686], [8.799, 4.28, 9.933], [0.096, 12.661, 3.44], [13.363, 5.416, 0.829], [1.774, 9.667, 5.517], [12.93, 0.513, 0.019], [9.301, 8.285, 4.011], [5.396, 2.435, 4.913], [0.914, 3.438, 11.685], [2.571, 7.263, 3.042]], "Se": [[5.452, 2.337, 13.106], [3.954, 6.304, 4.801], [1.781, 12.598, 11.127], [11.587, 11.102, 10.267], [0.151, 7.72, 0.144], [9.136, 4.934, 4.322], [5.065, 3.161, 8.867], [5.935, 8.222, 1.054], [6.389, 4.553, 7.553], [5.447, 9.194, 10.862], [5.616, 13.043, 10.049], [7.517, 9.94, 10.116], [8.687, 8.042, 6.335], [12.764, 4.282, 8.868], [1.824, 2.434, 4.69], [6.745, 1.418, 9.161], [11.757, 11.639, 4.728], [2.012, 2.044, 10.04], [5.406, 10.024, 13.079], [1.389, 5.185, 2.728], [5.632, 12.235, 6.464], [8.445, 0.428, 0.92], [3.572, 0.947, 4.298], [1.8, 10.39, 11.95], [10.731, 1.861, 5.197], [0.044, 7.192, 11.305], [10.214, 10.818, 1.992], [10.665, 8.604, 7.461], [11.882, 10.579, 12.54], [7.385, 6.052, 9.119], [8.606, 4.569, 12.29], [5.297, 12.643, 1.89], [5.567, 10.057, 5.63], [4.085, 6.809, 1.173], [11.911, 5.002, 6.803], [11.143, 6.059, 1.534], [5.195, 4.01, 3.04], [2.712, 4.923, 12.297], [0.317, 10.641, 2.099], [2.269, 6.636, 10.761], [6.661, 3.439, 1.338], [0.918, 1.756, 6.756], [10.054, 4.123, 2.321], [1.27, 2.184, 0.235], [1.672, 11.879, 6.445], [9.205, 12.801, 7.034], [12.35, 7.284, 6.472], [4.14, 12.383, 8.283], [2.739, 8.602, 7.439], [10.575, 5.331, 11.166], [9.08, 8.227, 13.026], [0.182, 11.017, 8.152], [8.272, 10.325, 3.227], [2.363, 6.496, 6.497], [3.127, 12.871, 1.003], [9.62, 0.359, 12.273], [12.032, 0.689, 2.206], [9.075, 8.217, 10.668], [7.624, 6.577, 3.552], [11.246, 2.015, 12.509], [3.769, 10.153, 4.137], [7.233, 1.074, 4.233]]}}, "run_times": ["a learned potential's quench at 0.5 K/ps in LAMMPS, 4 melts to a run, 4 runs (400 atoms): 4,523 to 4,717 s each on 4 vCPUs (AMD EPYC).", "a learned potential's quench of 6 small cells in LAMMPS (78 atoms): 304 s on 4 vCPUs (Intel Xeon).", "r²SCAN-D3 relaxation, 6 runs (77 to 83 atoms): 181 to 950 s each on 16 vCPUs (AMD EPYC, Intel Xeon).", "r²SCAN-D3 single point, 6 runs (77 to 83 atoms): 9 to 24 s each on 16 vCPUs (AMD EPYC, Intel Xeon).", "HSE06 single point, 6 runs (77 to 83 atoms): 30 to 49 s each on 16 vCPUs (AMD EPYC, Intel Xeon)."]}